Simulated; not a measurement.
{"formula": "K2UO2S2", "space_group": "C2/m", "property": "orbital make-up of the electronic states", "method": {"name": "r²SCAN, with Löwdin's projections of the states", "program": "our DFT code", "known_error": "In our tests on 61 crystals, our DFT code and VASP agreed within 0.05 eV on a centre and 1 point on a share nine times in ten, but another choice of orbitals often changes a share by 10 to 60% of itself, and typically moves a centre by 0.1 eV, or by 0.3 for an early metal's d and 0.7 for a metal's p."}, "notes": ["Our DFT code projects the states on free atoms' orbitals, made orthogonal by Löwdin's method, and our own script averages over energy, so counts and shares are approximate.", "A shell's centre is the mean energy of the middle 80% of its filled states, over all its element's atoms, and its marks are the means around their 10% and 90% points. Its count includes its share of the bonds, so a formally empty shell has one too.", "What a shell has below the lowest energy that is counted, as in the 2s bands of N, O and F, is left out, so its count can be short.", "Energies are from the valence-band top, and states are counted down to −12 eV, or −17 for K 3p. A shell may have gaps between its marks, so its centre is a mean and needn't be a level. Weight in a distant band can pull a mark far out, and the centre too.", "In reality the 5f states of U are much changed by spin–orbit coupling and by correlation, which are left out, so their figures are only a rough guide.", "The shares of the highest filled and the lowest empty state are means over any states that are degenerate with them. Those within 0.3 eV can differ, since a flatter band nearby can outweigh that state.", "The rest of the states lies in shells that aren't named, such as most elements' outer s, or in no orbital, as between the atoms. Most metals' empty p shells aren't projected on, so their neighbours' counts and shares take in part of that weight.", "The d shell of U is wide enough to take in part of the neighbours' states, so its weight in the filled states can be too high.", "The remaining notes are on the crystal's structure and ground state.", "The gap in r²SCAN is typically 20 to 30% too narrow, by our tests.", "With spin–orbit coupling a gap in r²SCAN is usually too narrow, so it needn't be nearer the real one than the gap without."], "values": {"filled_shells": {"K 3p": {"electrons_per_atom": 6.0, "centre_eV": -12.37, "lower_mark_eV": -12.5, "upper_mark_eV": -12.2}, "U 6d": {"electrons_per_atom": 2.3, "centre_eV": -3.61, "lower_mark_eV": -9.5, "upper_mark_eV": -1.2}, "U 5f": {"electrons_per_atom": 2.7, "centre_eV": -2.07, "lower_mark_eV": -3.2, "upper_mark_eV": -0.4}, "O 2p": {"electrons_per_atom": 4.4, "centre_eV": -3.46, "lower_mark_eV": -4.1, "upper_mark_eV": -1.9}, "S 3p": {"electrons_per_atom": 4.7, "centre_eV": -0.9, "lower_mark_eV": -2.1, "upper_mark_eV": -0.1}}, "shares_within_0.3_eV_of_the_valence_band_top_percent": {"S 3p": 78, "O 2p": 12, "U 5f": 5, "U 6d": 2, "the rest": 4}, "shares_within_0.3_eV_of_the_conduction_band_bottom_percent": {"U 5f": 96, "S 3p": 2, "U 6d": 1, "the rest": 1}, "shares_of_the_highest_filled_state_percent": {"S 3p": 80, "O 2p": 12, "U 5f": 3, "U 6d": 2, "the rest": 2}, "shares_of_the_lowest_empty_state_percent": {"U 5f": 97, "S 3p": 1, "the rest": 2}}, "structure": {"cell": {"a": 12.578, "b": 4.069, "c": 7.336, "beta": 120.65}, "sites": [["K", "4i", 0.1798, 0, 0.7006], ["U", "2a", 0, 0, 0], ["O", "4i", 0.1618, 0, 0.0686], ["S", "4i", 0.4525, 0, 0.7225]], "relaxed_in": "r²SCAN", "starting_structure": "a guess, made by putting other elements into another crystal's structure, and relaxing or resizing it with learned potentials"}, "ground_state": {"method": "r²SCAN", "program": "our DFT code", "energy_above_hull_meV_per_atom": 0, "magnetic_order": "none"}, "notes_on_the_results": {"notes": ["The highest energy at which K 3p holds most of the states is −12.00 eV, and the next band begins 0.75 eV above that."]}, "run_times": {"this_property": ["Our DFT code, r²SCAN single point with density of states (7 atoms, 7×7×7 k-mesh, 16×16×16 k-mesh for the density of states): 70 s on 16 vCPUs (Intel Xeon)."]}}